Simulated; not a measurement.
{"material": "P2₁/m MoTe₂(001) on P6₃mc CdS(10-10)", "family": "metals on semiconductors and insulators", "design": {"substrate": "CdS", "film": "MoTe2 P2_1/m", "fit": 1}, "method": "One abrupt interface between two stoichiometric slabs in vacuum, at 0 K, with the film strained to the substrate. Indices are on the axes of each space group's standard setting. Each crystal was relaxed beforehand in r²SCAN+rVV10 in VASP. The learned potential PET-MAD ranked its faces and endings, and with D3 chose the arrangement, and but for magnetic metals and some other magnets set the film's thinning and inner displacements and each slab's far face, which DFT holds as they are. r²SCAN+rVV10 in our DFT code (PAW, 480 eV, dipole correction) relaxed up to 6 Å on each side of the interface, and the same atoms of each slab alone, for up to three pairs of endings. The values are those of the pair with the highest work of separation less the cost of its two cuts, which is the potential's less what the bare slabs gain in DFT. Band edges are those of the unstrained bulk crystals in HSE06, plus any spin–orbit shift from r²SCAN in VASP, lined up by the atoms' potentials in each slab's middle, and followed to the interface along any field there.", "check_against_measurements": {"summary": "The barriers were compared with published measurements on 249 pairs, whatever face was measured and with a pair's two barriers related by its measured gap, and were 0.45 eV off for electrons and 0.53 for holes (root mean square), with the largest misses on wide gaps. Their differences between two substrates under one metal beat predicting none, though for electrons only narrowly without the gaps of over 5 eV, but those between two metals on one substrate didn't: they were 0.44 eV off against 0.38, though 70% of those measured at 0.2 eV or more had the right sign. The works were compared with those of 62 pairs, mostly from liquid drops on ceramics or glass and then raised by 28% (the median by which the solid metals' calculated surface energies exceed their liquids' measured surface tensions), and were 0.76 J/m² too high on average, most of all on nitrides, SiC and diamond, and their differences were worse than predicting none (1.04 against 0.54 J/m²). The dipole is unchecked. Where two metals' barriers were calculated to differ by 0.65 eV or more, the measured difference was typically a third of that, so a ranking of metals is the calculation's, and may not hold in real contacts. The 25 electron barriers that were calculated at 0.6 eV or less, with 1.5 eV or more for holes, were 0.5 eV too low on average. About a fifth of the library was added after this comparison: most of its magnets, ordered alloys and semimetals, every crystal of over 24 atoms, and those with Pr, Nd or a noble gas. Eleven electron barriers with those metals, seven of them Cr's, were then 0.77 eV off, or 0.43 without Cr on BN, which was 2.2 eV too low. Three more were stopped unfinished.", "properties": {"electron barrier": {"bar": "missed, with an error in a change of substrate of 0.63 eV, against a bar of 0.40 and 1.31 for predicting no change", "least_change_taken_as_resolved": "0.65 eV"}, "hole barrier": {"bar": "missed, with an error in a change of substrate of 0.80 eV, against a bar of 0.40 and 1.71 for predicting no change", "least_change_taken_as_resolved": "0.8 eV"}}, "failed": {"a barrier's change between two metals on one substrate": "an error of 0.44 eV, against a bar of 0.40 and 0.38 for predicting no change", "work of separation": "an error in a change of 1.04 J/m², against a bar of 0.45 and 0.54 for predicting no change"}}, "known_limit": "Against measurements of liquid metals on crystals with a gap, this method's works of separation did worse than predicting no change. They are those of ideal, clean faces, and can be many times the measured ones, above all on diamond, SiC and nitrides.", "warnings": ["Nothing tests how far the two crystals would react in time, or whether this interface could be grown. Other faces, endings or oxygen contents can give very different values."], "caution": "Some of these results are doubtful; see the notes after them.", "substrate": {"formula": "CdS", "space_group": "P6_3mc", "lattice_lengths_A": [4.149, 4.149, 6.761], "face": "(10-10)", "cells_in_the_ending": 1, "outer_planes_before_relaxing": "CdS, CdS at 1.2 Å", "on_the_relaxed_bare_face": "each element's outermost atom lies at a depth of 0.0 Å for S and 0.8 Å for Cd", "hse06_gap_eV": 2.19, "r2scan_rvv10_gap_without_spin_orbit_coupling_eV": 1.59, "spin_orbit_coupling_included": true, "bare_ionisation_energy_eV": 6.74, "bare_electron_affinity_eV": 4.55}, "film": {"formula": "MoTe2", "space_group": "P2_1/m", "lattice_lengths_A": [6.331, 3.497, 14.167], "face": "(001)", "cells_in_the_ending": 1, "outer_planes_before_relaxing": "Te, Te at 0.6 Å, Mo₂ at 2.1 Å", "on_the_relaxed_bare_face": "each element's outermost atom lies at a depth of 0.0 Å for Te and 2.0 Å for Mo", "note": "The lattice lengths are the unstrained crystal's, and the bare levels the strained film's.", "bare_work_function_eV": 4.54}, "fit": "4 cells of MoTe₂(001) on 3 of CdS(10-10), with [010] along [0001], in 84.2 Å² and 120 atoms; the film is strained by −1.7% and −3.3% in the plane and +3.9% along its normal", "values": {"electron_barrier_eV": 0.49, "hole_barrier_eV": 1.7, "work_of_separation_J_per_m2": 0.28, "shortest_distance_across_A": 3.43, "interface_dipole_eV": -0.49}, "standard_errors": {"electron_barrier_eV": 0.04, "hole_barrier_eV": 0.04, "interface_dipole_eV": 0.04}, "definitions": {"electron_barrier_eV": "The substrate's conduction edge less the Fermi level.", "hole_barrier_eV": "The Fermi level less the substrate's valence edge.", "work_of_separation_J_per_m2": "The energy to part the interface into two relaxed slabs, with the film still strained.", "shortest_distance_across_A": "The shortest distance between an atom of the substrate and one of the film.", "interface_dipole_eV": "How far joining raises the film's levels against the substrate's, from where a common vacuum level puts them.", "standard_errors": "Rough allowances for tied endings, a field in a slab, charge in r²SCAN's bands or a semimetal's gap on the k-mesh. They aren't statistical, and leave out the method's own error."}, "search": ["the learned potential PET-MAD, with D3's dispersion, relaxed 32 placings of 2 pairs of endings, and has a work of separation of 0.34 J/m² for this one", "CdS ends, before relaxing and in one cell of its face, in CdS, CdS at 1.2 Å", "MoTe₂ ends, before relaxing and in one cell of its face, in Te, Te at 0.6 Å, Mo₂ at 2.1 Å"], "other_endings": ["in the same DFT with MoTe₂ ending in another arrangement of the same planes, which ranks 0.00 J/m² behind: electron barrier 0.58 eV, hole barrier 1.62 eV, dipole −0.57 eV and work of separation 0.29 J/m², with a bare work function of 4.55 eV for MoTe₂ and Te–S nearest across (its joined cell's furthest atom, of Cd, moved 0.62 Å)", "another pair of endings ties with the first, in this ranking or in the potential's alone, so its values could have come first"], "bonding": "shortest distance across 3.43 Å (Te–S, the film's atom first); contacts within 1.17 times their covalent radii and 0.7 Å of both atoms' shortest: none", "structure": {"cell_A": [[0.0, 6.761, 0.0], [-12.448, 0.0, 0.0], [0.0, 0.0, 48.0]], "symbols": "Cd S Cd S Cd S Cd S Cd S Cd S Cd S Cd S Cd S Cd S Cd S Cd S Cd S Cd S Cd S Cd S Cd S Cd S Cd S Cd S Cd S Cd S Cd S Cd S Cd S Cd S Cd S Cd S Cd S Cd S Cd S Cd S Cd S Cd S Cd S Cd S Te Te Mo Mo Te Te Te Te Mo Mo Te Te Te Te Mo Mo Te Te Te Te Mo Mo Te Te Te Te Mo Mo Te Te Te Te Mo Mo Te Te Te Te Mo Mo Te Te Te Te Mo Mo Te Te", "substrate_atoms": 72, "positions_from_the_learned_potential_A": [[-6.22, 6.3, 8.02], [-6.22, 4.02, 7.27], [-8.3, 3.36, 8.51], [-8.3, 0.77, 8.66], [-4.15, 6.71, 11.08], [-4.15, 4.18, 10.98], [-6.22, 3.38, 12.2], [-6.22, 0.84, 12.2], [-6.22, 0.0, 14.6], [-6.22, 4.22, 14.6], [-8.3, 3.38, 15.8], [-8.3, 0.84, 15.8], [-4.15, 0.0, 18.19], [-4.15, 4.22, 18.19], [-6.22, 3.38, 19.39], [-6.22, 0.84, 19.39], [-6.22, 0.0, 21.79], [-6.22, 4.22, 21.79], [-8.3, 3.39, 22.98], [-8.3, 0.84, 22.97], [-4.21, 6.76, 25.34], [-4.17, 4.18, 25.37], [-6.23, 3.05, 26.2], [-6.23, 0.66, 26.64], [-2.07, 6.3, 8.02], [-2.07, 4.02, 7.27], [-4.15, 3.36, 8.51], [-4.15, 0.77, 8.66], [-12.45, 6.71, 11.08], [-12.45, 4.18, 10.98], [-2.07, 3.38, 12.2], [-2.07, 0.84, 12.2], [-2.07, 0.0, 14.6], [-2.07, 4.22, 14.6], [-4.15, 3.38, 15.8], [-4.15, 0.84, 15.8], [-0.0, 0.0, 18.19], [-0.0, 4.22, 18.19], [-2.07, 3.38, 19.39], [-2.07, 0.84, 19.39], [-2.07, 0.0, 21.79], [-2.07, 4.22, 21.79], [-4.15, 3.37, 22.94], [-4.16, 0.84, 22.95], [-12.38, 0.01, 25.37], [-12.41, 4.18, 25.4], [-2.07, 3.05, 26.07], [-2.08, 0.65, 26.43], [-10.37, 6.3, 8.02], [-10.37, 4.02, 7.27], [-12.45, 3.36, 8.51], [-12.45, 0.77, 8.66], [-8.3, 6.71, 11.08], [-8.3, 4.18, 10.98], [-10.37, 3.38, 12.2], [-10.37, 0.84, 12.2], [-10.37, 0.0, 14.6], [-10.37, 4.22, 14.6], [-12.45, 3.38, 15.8], [-12.45, 0.84, 15.8], [-8.3, 0.0, 18.19], [-8.3, 4.22, 18.19], [-10.37, 3.38, 19.39], [-10.37, 0.84, 19.39], [-10.37, 0.0, 21.79], [-10.37, 4.22, 21.79], [-12.44, 3.37, 22.96], [-12.44, 0.83, 22.96], [-8.3, 0.03, 25.38], [-8.31, 4.19, 25.43], [-10.37, 3.09, 26.36], [-10.35, 0.66, 26.66], [-5.64, 5.74, 40.73], [-8.77, 4.05, 40.17], [-4.97, 4.05, 38.75], [-7.22, 5.74, 38.54], [-3.43, 5.74, 37.14], [-6.55, 4.05, 36.56], [-2.87, 4.04, 33.57], [-5.97, 5.72, 32.94], [-3.52, 5.71, 31.56], [-7.5, 4.04, 31.32], [-5.06, 4.03, 29.91], [-8.17, 5.73, 29.33], [-11.87, 5.74, 40.73], [-2.54, 4.05, 40.17], [-11.2, 4.05, 38.75], [-1.0, 5.74, 38.54], [-9.66, 5.74, 37.14], [-0.33, 4.05, 36.56], [-9.07, 4.04, 33.51], [-12.16, 5.73, 32.98], [-9.75, 5.72, 31.52], [-1.26, 4.05, 31.39], [-11.3, 4.03, 29.89], [-1.93, 5.72, 29.39], [-5.64, 2.36, 40.73], [-8.77, 0.67, 40.17], [-4.97, 0.67, 38.75], [-7.22, 2.36, 38.54], [-3.43, 2.36, 37.14], [-6.55, 0.67, 36.56], [-2.87, 0.66, 33.55], [-5.97, 2.35, 32.94], [-3.53, 2.37, 31.57], [-7.5, 0.65, 31.32], [-5.04, 0.66, 29.97], [-8.17, 2.34, 29.33], [-11.87, 2.36, 40.73], [-2.54, 0.67, 40.17], [-11.2, 0.67, 38.75], [-1.0, 2.36, 38.54], [-9.66, 2.36, 37.14], [-0.33, 0.67, 36.56], [-9.07, 0.66, 33.5], [-12.16, 2.35, 32.97], [-9.75, 2.36, 31.52], [-1.28, 0.65, 31.38], [-11.32, 0.65, 29.98], [-1.93, 2.37, 29.42]], "relaxed_positions_A": [[-6.22, 6.3, 8.02], [-6.22, 4.02, 7.27], [-8.3, 3.36, 8.51], [-8.3, 0.77, 8.66], [-4.15, 6.71, 11.08], [-4.15, 4.18, 10.98], [-6.22, 3.38, 12.2], [-6.22, 0.84, 12.2], [-6.22, 0.0, 14.6], [-6.22, 4.22, 14.6], [-8.3, 3.38, 15.8], [-8.3, 0.84, 15.8], [-4.15, 0.0, 18.19], [-4.15, 4.22, 18.19], [-6.22, 3.38, 19.39], [-6.22, 0.84, 19.39], [-6.22, 0.0, 21.79], [-6.22, 4.22, 21.79], [-8.3, 3.38, 22.97], [-8.3, 0.84, 22.95], [-4.2, 6.75, 25.35], [-4.17, 4.18, 25.36], [-6.23, 3.03, 26.17], [-6.24, 0.65, 26.62], [-2.07, 6.3, 8.02], [-2.07, 4.02, 7.27], [-4.15, 3.36, 8.51], [-4.15, 0.77, 8.66], [-12.45, 6.71, 11.08], [-12.45, 4.18, 10.98], [-2.07, 3.38, 12.2], [-2.07, 0.84, 12.2], [-2.07, 0.0, 14.6], [-2.07, 4.22, 14.6], [-4.15, 3.38, 15.8], [-4.15, 0.84, 15.8], [0.0, 0.0, 18.19], [0.0, 4.22, 18.19], [-2.07, 3.38, 19.39], [-2.07, 0.84, 19.39], [-2.07, 0.0, 21.79], [-2.07, 4.22, 21.79], [-4.15, 3.36, 22.93], [-4.15, 0.83, 22.95], [-12.38, 0.0, 25.37], [-12.42, 4.19, 25.38], [-2.08, 3.05, 26.06], [-2.08, 0.65, 26.46], [-10.37, 6.3, 8.02], [-10.37, 4.02, 7.27], [-12.45, 3.36, 8.51], [-12.45, 0.77, 8.66], [-8.3, 6.71, 11.08], [-8.3, 4.18, 10.98], [-10.37, 3.38, 12.2], [-10.37, 0.84, 12.2], [-10.37, 0.0, 14.6], [-10.37, 4.22, 14.6], [-12.45, 3.38, 15.8], [-12.45, 0.84, 15.8], [-8.3, 0.0, 18.19], [-8.3, 4.22, 18.19], [-10.37, 3.38, 19.39], [-10.37, 0.84, 19.39], [-10.37, 0.0, 21.79], [-10.37, 4.22, 21.79], [-12.44, 3.37, 22.95], [-12.44, 0.83, 22.96], [-8.3, 0.02, 25.36], [-8.31, 4.19, 25.4], [-10.38, 3.06, 26.28], [-10.34, 0.66, 26.64], [-5.43, 5.73, 40.85], [-8.55, 4.04, 40.29], [-4.75, 4.04, 38.87], [-7.01, 5.73, 38.67], [-3.21, 5.73, 37.26], [-6.33, 4.04, 36.68], [-2.91, 4.04, 33.6], [-5.97, 5.73, 32.98], [-3.54, 5.72, 31.59], [-7.51, 4.04, 31.38], [-5.09, 4.04, 29.96], [-8.16, 5.73, 29.38], [-11.65, 5.73, 40.85], [-2.33, 4.04, 40.29], [-10.98, 4.04, 38.87], [-0.78, 5.73, 38.67], [-9.44, 5.73, 37.26], [-0.11, 4.04, 36.68], [-9.12, 4.04, 33.56], [-12.17, 5.74, 33.01], [-9.76, 5.72, 31.56], [-1.28, 4.05, 31.44], [-11.32, 4.04, 29.96], [-1.91, 5.71, 29.43], [-5.43, 2.35, 40.85], [-8.55, 0.66, 40.29], [-4.75, 0.66, 38.87], [-7.01, 2.35, 38.67], [-3.21, 2.35, 37.26], [-6.33, 0.66, 36.68], [-2.91, 0.66, 33.58], [-5.97, 2.35, 32.98], [-3.54, 2.37, 31.6], [-7.51, 0.66, 31.36], [-5.07, 0.66, 29.99], [-8.16, 2.36, 29.39], [-11.65, 2.35, 40.85], [-2.33, 0.66, 40.29], [-10.98, 0.66, 38.87], [-0.78, 2.35, 38.67], [-9.44, 2.35, 37.26], [-0.11, 0.66, 36.68], [-9.1, 0.66, 33.55], [-12.17, 2.35, 33.0], [-9.76, 2.36, 31.57], [-1.3, 0.66, 31.41], [-11.34, 0.66, 30.02], [-1.91, 2.38, 29.45]], "largest_force_eV_per_A": 0.045}, "notes_on_the_results": {"warnings": ["MoTe₂ has few states at its Fermi level, which its faces, strain or doping can therefore move, and it's calculated without spin–orbit coupling."]}, "run_times": ["structure search with the learned potential PET-MAD and D3 (120 atoms): 156 s on 16 vCPUs (AMD EPYC).", "r²SCAN+rVV10 potentials and edges of a bulk crystal in our DFT code (4 atoms): 5 s on 16 vCPUs (Intel Xeon).", "HSE06 band edges of a bulk crystal in our DFT code (4 atoms): 23 s on 16 vCPUs (Intel Xeon).", "r²SCAN+rVV10 relaxation of a slab in our DFT code, 5 runs (48 to 120 atoms): 52 to 459 s each on 16 vCPUs (AMD EPYC).", "r²SCAN+rVV10 single point of a slab in our DFT code, 3 runs (72 to 120 atoms): 192 to 420 s each on 60 vCPUs (Intel Xeon).", "r²SCAN+rVV10 single point of a slab in our DFT code, 2 runs (48 atoms): 128 to 215 s each on 16 vCPUs (AMD EPYC)."]}